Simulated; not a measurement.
{"series": "Pairs of As on a site of Si with a defect between the sites in silicon, at the charge 0", "what_changes": "the partner", "about": "These values are gathered from the members' own records, and the series may have further members that aren't given here. A pair of members is compared in the methods that have both. The methods disagree on it if two put it in opposite orders, each by more than any stated margin, and it's otherwise too close to tell if one is within that margin. Signs are counted likewise. A percentage is null where the mean size is within the margin. Agreement between methods doesn't show that they're right.", "quantities": [{"quantity": "the relaxation volume, in Å³", "methods_and_checks": ["Plane-wave PAW DFT, from supercells' stresses, with each method on its own lattice. Against measurements, and as a share of their mean size, HSE06 missed the volumes of 12 dopants in Si, Ge, GaAs and diamond by 20% on average, the pressure shifts of 16 levels in Si, Ge, GaAs and InP by 19%, and the traceless dipoles of 6 defects in Si and diamond by 26%, with every clear sign right. Most of those levels' shifts are largely the band's own. No other host was checked, and so no oxide or nitride."], "members": [{"member": "an interstitial C", "HSE06": 8.5, "DD-r²SCAN": 8.8, "r²SCAN": 8.8}, {"member": "an interstitial Cl", "HSE06": 21.0, "DD-r²SCAN": 21.5, "r²SCAN": 21.7}, {"member": "an interstitial F", "HSE06": 9.6, "DD-r²SCAN": 9.8, "r²SCAN": 10.0}, {"member": "an interstitial N", "HSE06": 10.5, "DD-r²SCAN": 10.4, "r²SCAN": 10.5}], "agreement": {"margin": 0.7, "all methods": {"on_each_member's_sign": {"agree": 4, "disagree": 0}, "on_each_pair's_order": {"agree": 5, "disagree": 0, "too_close_to_tell": 1}}, "DD-r²SCAN against HSE06": {"on_each_member's_sign": {"agree": 4, "disagree": 0}, "on_each_pair's_order": {"agree": 5, "disagree": 0, "too_close_to_tell": 1}, "mean_difference": 0.225, "mean_absolute_difference_as_percent_of_the_mean_size": 2.2, "mean_absolute_difference_in_changes_between_members_as_percent_of_their_mean_size": 4.9}, "r²SCAN against HSE06": {"on_each_member's_sign": {"agree": 4, "disagree": 0}, "on_each_pair's_order": {"agree": 5, "disagree": 0, "too_close_to_tell": 1}, "mean_difference": 0.35, "mean_absolute_difference_as_percent_of_the_mean_size": 2.8, "mean_absolute_difference_in_changes_between_members_as_percent_of_their_mean_size": 5.7}}}]}